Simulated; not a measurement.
{"property": "how strain changes a point defect's energies", "host": "wurtzite AlN", "formula": "AlN", "defect": "Hf on a site of Al paired with O on a site of N", "symbol": "Hf_Al–O_N", "method": "Plane-wave PAW DFT, in a supercell of 300 sites with one k-point at Γ, Gaussian smearing of 0.01 eV and no symmetry, at 0 K and without vibrations, dispersion or spin–orbit coupling. Each charge starts from its own lowest site, structure and spin, which a search of many sites, rebonded shapes and random moves had found in r²SCAN and HSE06, without strain and with an older build. HSE06 relaxed the atoms to 0.005 eV/Å without strain, and to 0.01 at each strain of the series. DD-r²SCAN and r²SCAN each moved the atoms again, without strain. Each method has its own lattice and elastic constants, and its cutoff's middle is 510 eV in HSE06, 570 eV in DD-r²SCAN and 570 eV in r²SCAN. DD-r²SCAN is a dielectric-dependent global hybrid on r²SCAN, whose 23.6% of exact exchange is the inverse of r²SCAN's optical permittivity. G₀W₀ gives only the slope of the host's gap, on r²SCAN's orbitals and lattice and among 6×6×2 k-points, and warned that its gap or screening isn't converged. Each relaxed cell was searched for lower electronic states, with an open shell's net spin held. A strained one starts from the unstrained structure and magnetic order, so another form may come lower under strain. Dipoles come from the stress less the perfect supercell's, averaged over the defect's own symmetry. Charged formation energies have Kumagai and Oba's correction, with r²SCAN's static permittivity and its slope in the strain. Their dipoles take the band edge's own slope, in place of the program's estimated offset.", "known_error": "Against measurements, and as a share of their mean size, HSE06 missed the volumes of 12 dopants in Si, Ge, GaAs and diamond by 20% on average, the pressure shifts of 16 levels in Si, Ge, GaAs and InP by 19%, and the traceless dipoles of 6 defects in Si and diamond by 26%, with every clear sign right. Most of those levels' shifts are largely the band's own. No other host was checked, and so no oxide or nitride.", "definitions": "Strain and stress are positive in tension. The conventional cell's a lies along x and its b in the plane of x and y, and tensors are listed as xx, yy, zz, yz, xz and xy. The elastic dipole is minus the formation energy's slope in the strain, with the atoms' chemical potentials fixed. The relaxation volume is that energy's slope in the pressure, where 1 Å³ is 6.24 meV/GPa. It's the crystal's change of volume at a fixed number of sites. An atom's listed neighbours are only its nearest, and may leave out bonds that are over about a tenth longer. A charged defect's values depend on where its electrons go, and have the Fermi level tied to the valence band's top unless they name the conduction band. Where a strain splits either edge, dipoles and slopes take its mean, while the series takes the highest valence state and the lowest conduction one. Under biaxial strain the crystal is a film on the named plane with a free face, and under uniaxial stress a bar along the named direction with free sides, both by linear elasticity. Slopes are for the printed orientation under each equivalent plane or direction. The series takes at each sign the one that lowers the energy most, as if the defect could turn. Each charge is oriented and turned by itself, so the difference of two charges' printed slopes needn't be a level's. The values hold only for the printed form and its copies under the host's symmetry. Any form on an unlike site or along an unlike bond (basal instead of along c, or the reverse) wasn't strained, though it can lie close in energy and have slopes of the other sign.", "notes": ["By the search it can also take the charge -2 and +2, at which it wasn't strained."], "host_crystal": {"space_group": "P6_3mc", "a_b_c_Å": {"HSE06": [3.105, 3.105, 4.968], "DD-r²SCAN": [3.094, 3.094, 4.951], "r²SCAN": [3.107, 3.107, 4.979]}, "volume_per_atom_Å3": {"HSE06": 10.37, "DD-r²SCAN": 10.26, "r²SCAN": 10.41}, "bulk_modulus_GPa": {"HSE06": 212, "DD-r²SCAN": 220, "r²SCAN": 210}, "elastic_constants_in_HSE06_GPa": {"C11": 406, "C12": 140, "C13": 110, "C33": 381, "C44": 123, "C66": 133}, "band_gap_eV": {"HSE06": 5.62, "DD-r²SCAN": 6.79, "r²SCAN": 4.91}, "gap_under_pressure_meV_per_GPa": {"HSE06": 43.7, "DD-r²SCAN": 43.8, "r²SCAN": 42.1, "G₀W₀": 47.5}, "dipole_to_add_per_unit_charge_for_the_conduction_band_in_HSE06_eV": [12.2, 12.2, 4.4, 0.0, 0.0, 0.0]}, "states": [{"charge": 1, "net_spin_μB": 1, "structure_in_HSE06": {"point_group_within_0.04_Å": "1", "in_words": "One Hf has 3 N at 1.99 to 2.10 Å and 1 O at 2.13 Å, and lies on a site of Al, which in the perfect crystal has 4 neighbours at a mean 1.89 Å. One O has 3 Al at 1.85 to 2.02 Å and 1 Hf at 2.13 Å, and lies 0.35 Å from a site of N, which in the perfect crystal has 4 neighbours at a mean 1.89 Å. The largest moments, in μB, are 0.36 on Hf and 0.15 on Al.", "nearest_atoms_Å": ["Hf 0.92 -0.39 0.38", "O -0.92 0.39 -0.38", "Al -2.32 -0.55 0.40", "Al -0.71 0.40 -2.24", "N 2.63 0.45 -0.23", "Al -0.57 2.19 0.46", "N 0.95 -0.53 2.41", "N 0.89 -2.41 -0.20"]}, "Bader_charges_and_volumes_in_HSE06": "Hf +2.01 e and 13.3 Å³; O -1.74 e and 13.4 Å³; the perfect host's Al +2.48 e and 3.7 Å³; the perfect host's N -2.48 e and 17.0 Å³", "elastic_dipole_eV": {"HSE06": [9.4, 9.0, 14.5, 0.8, 2.0, 1.3], "DD-r²SCAN": [9.7, 9.1, 14.7, 0.7, 2.1, 1.4], "r²SCAN": [9.2, 8.7, 14.8, 0.8, 2.0, 1.3]}, "relaxation_volume_Å3": {"HSE06": 8.5, "DD-r²SCAN": 8.3, "r²SCAN": 8.5}, "relaxation_volume_with_the_Fermi_level_at_the_conduction_band_Å3": {"HSE06": 15.5, "DD-r²SCAN": 15.3, "r²SCAN": 15.3}, "slopes_of_the_formation_energy": {"meV_per_%_of_biaxial_strain": {"(0 0 1)": {"HSE06": -101, "DD-r²SCAN": -105, "r²SCAN": -98}}, "meV_per_%_of_strain_under_uniaxial_stress": {"[1 0 0]": {"HSE06": -39, "DD-r²SCAN": -41, "r²SCAN": -38}, "[1 1 0]": {"HSE06": -49, "DD-r²SCAN": -51, "r²SCAN": -48}, "[0 1 0]": {"HSE06": -20, "DD-r²SCAN": -21, "r²SCAN": -18}}}}, {"charge": 0, "net_spin_μB": 0, "structure_in_HSE06": {"point_group_within_0.1_Å": "m", "in_words": "One Hf has 3 N at 2.03 to 2.17 Å, 1 O at 2.11 Å and 1 Al at 2.81 Å, and lies 0.27 Å from a site of Al, which in the perfect crystal has 4 neighbours at a mean 1.89 Å. One O lies between the sites, with 2 Al at 1.79 Å, 1 Al at 2.02 Å and 1 Hf at 2.11 Å. A site of N, which in the perfect crystal has 4 neighbours at a mean 1.89 Å, is empty, with 1 Hf at 1.72 Å and 3 Al at 1.98 to 2.06 Å from its middle.", "nearest_atoms_Å": ["Hf 1.07 -0.62 -0.09", "O -0.68 0.39 0.52", "Al -2.08 -0.69 0.31", "Al -0.44 2.15 0.31", "Al -0.31 0.18 -2.41", "N 1.15 -2.60 -0.51", "N 2.83 0.30 -0.51", "Al -0.47 0.27 2.53", "N 1.14 -0.66 2.08"]}, "Bader_charges_and_volumes_in_HSE06": "Hf +2.02 e and 12.9 Å³; O -1.74 e and 12.3 Å³", "elastic_dipole_eV": {"HSE06": [15.3, 15.4, 16.7, 3.6, -6.3, 0.1], "DD-r²SCAN": [15.9, 16.0, 17.2, 3.9, -6.8, 0.1], "r²SCAN": [15.2, 15.3, 16.6, 3.7, -6.5, 0.1]}, "relaxation_volume_Å3": {"HSE06": 12.0, "DD-r²SCAN": 11.9, "r²SCAN": 12.0}, "slopes_of_the_formation_energy": {"meV_per_%_of_biaxial_strain": {"(0 0 1)": {"HSE06": -211, "DD-r²SCAN": -222, "r²SCAN": -213}}, "meV_per_%_of_strain_under_uniaxial_stress": {"[1 0 0], [0 1 0]": {"HSE06": -74, "DD-r²SCAN": -78, "r²SCAN": -75}, "[1 1 0]": {"HSE06": -76, "DD-r²SCAN": -80, "r²SCAN": -77}}}}, {"charge": -1, "net_spin_μB": 1, "structure_in_HSE06": {"point_group_within_0.04_Å": "m", "in_words": "One Hf has 1 O at 2.09 Å, 2 N at 2.09 Å, 1 N at 2.24 Å, 1 Al at 2.70 Å and 2 Al at 2.96 Å, and lies 0.36 Å from a site of Al, which in the perfect crystal has 4 neighbours at a mean 1.89 Å. One O lies between the sites, with 2 Al at 1.78 Å, 1 Al at 1.94 Å and 1 Hf at 2.09 Å. A site of N, which in the perfect crystal has 4 neighbours at a mean 1.89 Å, is empty, with 1 Hf at 1.64 Å and 3 Al at 1.92 to 2.02 Å from its middle. The largest moments, in μB, are 0.40 on Hf.", "nearest_atoms_Å": ["O 0.66 0.38 0.59", "Hf -1.03 -0.59 -0.16", "Al 2.02 -0.72 0.26", "Al 0.38 2.11 0.26", "Al 0.32 0.19 -2.36", "Al 0.43 0.25 2.51", "N -1.20 -2.65 -0.50", "N -2.89 0.29 -0.50", "N -1.18 -0.68 2.08", "Al -1.18 -2.53 -2.39", "Al -2.78 0.24 -2.39"]}, "Bader_charges_and_volumes_in_HSE06": "Hf +1.76 e and 13.8 Å³; O -1.77 e and 11.9 Å³", "elastic_dipole_eV": {"HSE06": [20.3, 21.2, 11.4, 2.2, 3.8, -0.8], "DD-r²SCAN": [20.9, 21.9, 11.7, 2.4, 4.1, -0.8], "r²SCAN": [19.9, 20.8, 11.1, 2.3, 4.0, -0.8]}, "relaxation_volume_Å3": {"HSE06": 13.0, "DD-r²SCAN": 12.9, "r²SCAN": 12.9}, "relaxation_volume_with_the_Fermi_level_at_the_conduction_band_Å3": {"HSE06": 6.0, "DD-r²SCAN": 5.9, "r²SCAN": 6.1}, "slopes_of_the_formation_energy": {"meV_per_%_of_biaxial_strain": {"(0 0 1)": {"HSE06": -349, "DD-r²SCAN": -362, "r²SCAN": -345}}, "meV_per_%_of_strain_under_uniaxial_stress": {"[1 0 0], [1 1 0]": {"HSE06": -118, "DD-r²SCAN": -123, "r²SCAN": -117}, "[0 1 0]": {"HSE06": -136, "DD-r²SCAN": -141, "r²SCAN": -135}}}}], "levels": [{"transition": "(+1/0)", "above_the_valence_band_eV": {"HSE06": 4.19, "DD-r²SCAN": 4.89, "r²SCAN": 3.73}, "growth_of_its_distance_from_the_valence_band_meV_per_GPa": {"HSE06": 22, "DD-r²SCAN": 23, "r²SCAN": 22}, "growth_of_its_distance_from_the_conduction_band_meV_per_GPa": {"HSE06": 21, "DD-r²SCAN": 21, "r²SCAN": 20}}, {"transition": "(0/-1)", "above_the_valence_band_eV": {"HSE06": 4.86, "DD-r²SCAN": 5.38, "r²SCAN": 4.26}, "growth_of_its_distance_from_the_valence_band_meV_per_GPa": {"HSE06": 6, "DD-r²SCAN": 6, "r²SCAN": 5}, "growth_of_its_distance_from_the_conduction_band_meV_per_GPa": {"HSE06": 37, "DD-r²SCAN": 38, "r²SCAN": 37}}], "agreement_of_the_methods": "Each of the defect's volumes and slopes has 3 methods. Of the 19 that aren't close to zero, they agree on every sign, and their range is a median 5% of the largest size. They agree on the order of the charges' volumes.", "series_in_HSE06": {"hydrostatic_pressure": {"volume_change_%": [-1.5, 0.0, 1.5], "pressure_GPa": [3.27, 0.0, -3.08], "band_gap_eV": [5.761, 5.623, 5.485], "charge_+1": {"change_in_formation_energy_meV": [170, 0, -166], "the_same_at_the_conduction_band_meV": [308, 0, -304], "mean_distance_from_Hf_to_its_3_nearest_N_Å": [2.037, 2.043, 2.05], "mean_distance_from_O_to_its_3_nearest_Al_Å": [1.902, 1.915, 1.928]}, "charge_0": {"change_in_formation_energy_meV": [241, 0, -236], "mean_distance_from_Hf_to_its_3_nearest_N_Å": [2.07, 2.076, 2.082], "mean_distance_from_O_to_its_2_nearest_Al_Å": [1.781, 1.789, 1.798]}, "charge_-1": {"change_in_formation_energy_meV": [260, 0, -256], "mean_distance_from_Hf_to_its_1_nearest_O_Å": [2.081, 2.087, 2.093], "mean_distance_from_O_to_its_3_nearest_Al_Å": [1.825, 1.834, 1.843]}, "(+1/0)_above_the_valence_band_eV": [4.263, 4.192, 4.122], "(0/-1)_above_the_valence_band_eV": [4.875, 4.856, 4.836]}, "biaxial_strain_on_(0 0 1)": {"strain_%": [-2.0, -1.0, 0.0, 1.0, 2.0], "stress_GPa": [-10.51, -5.05, 0.0, 4.65, 8.92], "volume_change_per_unit_strain": 1.42, "band_gap_eV": [6.014, 5.84, 5.623, 5.405, 5.189], "rise_of_the_valence_top_beyond_its_mean_slope_meV": [28, -2, 0, -4, -15], "charge_+1": {"change_in_formation_energy_meV": [199, 91, 0, -112, -242], "the_same_at_the_conduction_band_meV": [590, 309, 0, -329, -676], "mean_distance_from_Hf_to_its_3_nearest_N_Å": [2.027, 2.035, 2.043, 2.052, 2.06], "mean_distance_from_O_to_its_3_nearest_Al_Å": [1.898, 1.906, 1.915, 1.924, 1.932]}, "charge_0": {"change_in_formation_energy_meV": [408, 208, 0, -214, -431], "mean_distance_from_Hf_to_its_3_nearest_N_Å": [2.059, 2.067, 2.076, 2.084, 2.093], "mean_distance_from_O_to_its_2_nearest_Al_Å": [1.758, 1.774, 1.789, 1.805, 1.82]}, "charge_-1": {"change_in_formation_energy_meV": [656, 348, 0, -346, -688], "mean_distance_from_Hf_to_its_1_nearest_O_Å": [2.052, 2.069, 2.087, 2.106, 2.125], "mean_distance_from_O_to_its_3_nearest_Al_Å": [1.833, 1.832, 1.834, 1.837, 1.841]}, "(+1/0)_above_the_valence_band_eV": [4.401, 4.309, 4.192, 4.09, 4.003], "(0/-1)_above_the_valence_band_eV": [5.104, 4.996, 4.856, 4.723, 4.599]}, "uniaxial_stress_along_[1 0 0]_unless_another_is_named": {"strain_%": [-1.0, 0.0, 1.0], "stress_GPa": [-3.53, 0.0, 3.35], "volume_change_per_unit_strain": 0.51, "band_gap_eV": [5.698, 5.623, 5.544], "charge_+1": {"direction": ["[0 1 0]", null, "[1 1 0]"], "change_in_formation_energy_meV": [14, 0, -54], "the_same_at_the_conduction_band_meV": [90, 0, -133], "mean_distance_from_Hf_to_its_3_nearest_N_Å": [2.04, 2.043, 2.047], "mean_distance_from_O_to_its_3_nearest_Al_Å": [1.915, 1.915, 1.925]}, "charge_0": {"direction": ["[1 0 0]", null, "[1 1 0]"], "change_in_formation_energy_meV": [71, 0, -80], "mean_distance_from_Hf_to_its_3_nearest_N_Å": [2.073, 2.076, 2.079], "mean_distance_from_O_to_its_2_nearest_Al_Å": [1.786, 1.789, 1.8]}, "charge_-1": {"direction": ["[1 0 0]", null, "[0 1 0]"], "change_in_formation_energy_meV": [114, 0, -141], "mean_distance_from_Hf_to_its_1_nearest_O_Å": [2.082, 2.087, 2.097], "mean_distance_from_O_to_its_3_nearest_Al_Å": [1.833, 1.834, 1.834]}, "(+1/0)_above_the_valence_band_eV": [4.249, 4.192, 4.167], "(0/-1)_above_the_valence_band_eV": [4.899, 4.856, 4.795]}}, "run_times": ["HSE06 relaxation and search for lower states of the perfect supercell, in the DFT code (300 atoms): 30 s on one H100.", "HSE06 relaxation and search for lower states, in the DFT code, 3 runs (300 atoms): 44 to 50 s each on one H100.", "HSE06 relaxations and searches for lower states under strain of the perfect supercell, in the DFT code, 5 runs (300 atoms): 50 to 97 s each on one H200.", "HSE06 relaxations and searches for lower states under strain, in the DFT code, 3 runs (300 atoms): 223 to 435 s each on one H100.", "DD-r²SCAN relaxation and search for lower states of the perfect supercell, in the DFT code (300 atoms): 43 s on one H200.", "DD-r²SCAN relaxation and search for lower states, in the DFT code, 3 runs (300 atoms): 54 to 187 s each on one H100.", "r²SCAN relaxation and search for lower states of the perfect supercell, in the DFT code (300 atoms): 66 s on 16 vCPUs (AMD EPYC).", "r²SCAN relaxation and search for lower states, in the DFT code, 3 runs (300 atoms): 235 to 982 s each on 16 vCPUs (Intel Xeon)."]}